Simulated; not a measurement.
{"formula": "Li7CoN4", "space_group": "P4_2/nmc", "property": "orbital make-up of the electronic states", "method": {"name": "r²SCAN, with Löwdin's projections of the states", "program": "our DFT code", "known_error": "In our tests on 61 crystals, our DFT code and VASP agreed within 0.05 eV on a centre and 1 point on a share nine times in ten, but another choice of orbitals often changes a share by 10 to 60% of itself, and typically moves a centre by 0.1 eV, or by 0.3 for an early metal's d and 0.7 for a metal's p."}, "notes": ["Our DFT code projects the states on free atoms' orbitals, made orthogonal by Löwdin's method, and our own script averages over energy, so counts and shares are approximate.", "A shell's centre is the mean energy of the middle 80% of its filled states, over all its element's atoms, and its marks are the means around their 10% and 90% points. Its count includes its share of the bonds, so a formally empty shell has one too.", "What a shell has below the lowest energy that is counted, as in the 2s bands of N, O and F, is left out, so its count can be short.", "Energies are from the valence-band top, and states are counted down to −12 eV. A shell may have gaps between its marks, so its centre is a mean and needn't be a level. Weight in a distant band can pull a mark far out, and the centre too.", "The shares of the highest filled and the lowest empty state are means over any states that are degenerate with them. Those within 0.3 eV can differ, since a flatter band nearby can outweigh that state.", "The rest of the states lies in shells that aren't named, such as most elements' outer s, or in no orbital, as between the atoms. Most metals' empty p shells aren't projected on, so their neighbours' counts and shares take in part of that weight."], "caution": "The crystal's structure or ground state is in some doubt; see the notes after the results.", "structure": {"origin_choice": 2, "cell": {"a": 6.657, "c": 4.779}, "sites": [["Li", "2a", 0.75, 0.25, 0.75], ["Li", "4d", 0.25, 0.25, 0.1492], ["Li", "8f", 0.011, 0.989, 0.25], ["Co", "2b", 0.75, 0.25, 0.25], ["N", "8g", 0.25, 0.5244, 0.9582]], "relaxed_in": "r²SCAN", "starting_structure": "a guess, made by putting other elements into another crystal's structure, and relaxing or resizing it with learned potentials"}, "values": {"filled_shells": {"Co 3d": {"electrons_per_atom": 7.1, "centre_eV": -3.92, "lower_mark_eV": -5.0, "upper_mark_eV": -0.6}, "N 2p": {"electrons_per_atom": 4.6, "centre_eV": -3.27, "lower_mark_eV": -4.9, "upper_mark_eV": -1.1}}, "shares_within_0.3_eV_of_the_valence_band_top_percent": {"N 2p": 58, "Co 3d": 38, "the rest": 4}, "shares_within_0.3_eV_of_the_conduction_band_bottom_percent": {"N 2p": 44, "Co 3d": 43, "the rest": 13}, "shares_of_the_highest_filled_state_percent": {"N 2p": 62, "Co 3d": 36, "the rest": 2}, "shares_of_the_lowest_empty_state_percent": {"Co 3d": 45, "N 2p": 39, "the rest": 16}}, "ground_state": {"method": "r²SCAN", "program": "our DFT code", "energy_above_hull_meV_per_atom": 0, "magnetic_order": "none"}, "notes_on_the_results": {"notes": ["The remaining notes are on the crystal's structure and ground state.", "In r²SCAN, a gap as narrow as this crystal's is often half the real one, or less."]}, "run_times": {"this_property": ["Our DFT code, r²SCAN single point with density of states (24 atoms, 150 k-points, 972-point k-mesh for the density of states): 19 s on 16 vCPUs (Intel Xeon)."]}}